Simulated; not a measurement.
{"property": "nucleation of a metal on a surface: a small cluster, flat against heaped", "metal": "Cu", "atoms": 4, "substrate": "bare rutile TiO₂(110)", "series": ["Cu clusters on bare rutile TiO₂(110), by the number of atoms", "Clusters of 4 atoms on bare rutile TiO₂(110), by the metal", "Clusters of 4 Cu atoms, by the substrate"], "slab": "The slab was cut from the bulk crystal, with 3 trilayers, of which the lowest is held. Its back has split water, which stands in for the crystal below. Its cell has 126 atoms. Binding on this face swings with the number of layers. The slab's highest filled level lies in its lower half, about 0.3 eV inside the upper half's gap.", "method": "Plane-wave PAW DFT, with a dipole correction, a 2×2 k-mesh and 0.03 eV of Gaussian smearing, from which the energies are extrapolated to none. r²SCAN+rVV10 (cutoff 570 eV) chose the structures. PBEsol (510 eV) and rev-vdW-DF2 (510 eV) relaxed those again wherever they give a value, with no wider search. All are on r²SCAN+rVV10's lattice. HSE06+D3(BJ) (510 eV) gives single points on r²SCAN+rVV10's structures. In the DFT code each final energy had a search for lower electronic states with collinear spins, which doesn't try every magnetic order. There is no spin–orbit, zero-point or thermal term, and no vibrations were calculated. The free atom is in each method's lowest state, which needn't be the real atom's.", "search": "The learned potentials PET-MAD-S v1.6.0 and PET-OMat-S v1.0.0 (with D3) and a third one relaxed 450 random, grown and altered starts, and any that split or came within 4.3 Å of its periodic image was dropped. r²SCAN+rVV10 at 450 eV on a 1×1 k-mesh shifted off Γ began to relax 16 of their low structures, and went on with 8, of which 4 had the full settings. A potential also chose some of the relaxations' steps, but every structure here ends on DFT's own forces (at most 0.06 eV/Å, or 0.08 in the other relaxed methods).", "definitions": "A cluster is heaped if an atom sits on top of others, or stands over 1.2 Å above one and clearly further from the slab, so an upright one counts. Any other is called flat, and can be tilted, puckered or even three-dimensional. Either may be a saddle. One under which a bond of the slab has parted counts apart, as reacted. Reactions, alloying and defects weren't searched for. But for their difference, the energies are of the lower of flat and heaped, and a positive binding is a gain.", "known_errors": "This method missed our own marks against measurements. In r²SCAN+rVV10, dimers' binding on metals had a median error of 47% (0.09 eV; always guessing the measured median gives 34%), too strong in 6 of 14, with the right sign in 10 of 11 changes over 0.1 eV. Lone atoms' binding, nearly all on metals, had a median error of 26% (0.53 eV; always guessing the measured median gives 15%), too strong in 21 of 26, with the right sign in 48 of 62 changes over 0.1 eV. Whether the flat cluster of six is the lower gave the observed wetting in 50 of 59 pairs, and wrongly said 'wets' in 9 and 'does not wet' in 0, while guessing that metals alone are wetted gets 50. No nitride, silica or passivated face was among these. A search of twice the effort from another seed, on 25 random pairs of this sort, ended over 0.1 eV lower for 8 of 129 structures and as much higher for 1 (by at most 1.2 eV, or 11% of that one's binding against free atoms). It found 6 forms that the first hadn't, and missed 3. With a denser mesh (and a metal one layer thicker) or a wider sheet, the binding per atom of 12 clusters of four against free atoms moved by at most 0.09 eV (2%). Heaped less flat moved by at most 0.11 eV (10% of its mean size), but for one case whose new search missed the lowest heap, by 2.0 eV.", "doubts": ["Some of these results are doubtful; see the notes after them."], "energies_eV": {"heaped less flat, for the whole cluster (positive if flat is lower)": {"r²SCAN+rVV10": 0.14, "PBEsol": 0.01, "rev-vdW-DF2": 0.0, "HSE06+D3(BJ)": 0.29}, "binding per atom, against lone adatoms": {"r²SCAN+rVV10": 0.58, "PBEsol": 0.45, "rev-vdW-DF2": 0.46, "HSE06+D3(BJ)": 0.79}, "binding of the last atom, against a lone adatom": {"r²SCAN+rVV10": 0.75, "PBEsol": 0.53, "rev-vdW-DF2": 0.43}, "energy per atom over the bulk metal": {"r²SCAN+rVV10": 1.45, "PBEsol": 1.48, "rev-vdW-DF2": 1.31}, "binding per atom, against free atoms": {"r²SCAN+rVV10": 2.69, "PBEsol": 2.6, "rev-vdW-DF2": 2.28, "HSE06+D3(BJ)": 2.24}, "binding against two clusters, of 2 and 2 atoms": {"r²SCAN+rVV10": 0.49, "PBEsol": 0.6, "rev-vdW-DF2": 0.34, "HSE06+D3(BJ)": 0.35}}, "agreement_on_the_sign": {"heaped less flat, for the whole cluster (positive if flat is lower)": "too close to tell, as a value is within 0.05 eV of zero", "binding per atom, against lone adatoms": "all 4 methods agree"}, "structures_in_r²SCAN+rVV10": {"surface_cell_ang": [[10.97, 0.0], [3.31, 10.46]], "flat": {"shape": "planar", "raised_atoms": 0, "distances_between_neighbours_ang": [2.26, 2.35, 2.38, 2.45, 2.69], "each_atom's_nearest_in_the_slab_ang": ["O 2.23", "O 2.02", "O 1.91", "O 2.10, O 2.23"], "heights_over_the_clean_slab's_highest_atom_but_H_ang": [0.92, 0.95, 0.94, 0.81], "largest_move_of_a_slab_atom_but_H_ang": 0.37, "bader_charge_e": 0.79, "atoms'_Hirshfeld_moments_muB": [0.0, 0.0, 0.0, 0.0], "moment_of_the_cell_muB": 0.0, "highest_filled_and_lowest_empty_level_on_the_mesh_from_the_vacuum_eV": [-4.93, -4.73], "binding_within_the_cluster_lifted_off_and_frozen_eV": 6.49, "binding_of_that_frozen_cluster_to_the_slab_eV": 4.25, "distance_to_its_periodic_image_ang": 6.8, "atoms_from_its_middle_ang": ["Cu -1.03 0.20 0.02", "Cu 1.31 -0.22 0.04", "Cu -0.69 -2.03 0.03", "Cu 0.41 2.05 -0.09"], "nearest_slab_atoms_ang": ["O 0.20 -3.45 -0.90", "O 2.46 -1.59 -0.89", "O -1.07 3.32 -0.88", "O 1.25 2.74 -2.04", "O -1.23 0.92 -2.09", "Ti 0.72 0.76 -2.29", "Ti -1.68 -1.02 -2.16", "O -2.20 -2.86 -2.12", "O 0.29 -1.07 -2.38", "O 2.69 0.72 -2.18", "O -3.53 1.67 -0.90", "Ti -0.01 4.35 -2.03", "Ti 1.47 -2.68 -2.09", "Ti -0.93 -4.48 -2.02", "O 1.19 5.18 -0.92", "Ti 3.85 -0.89 -2.00", "Ti -2.38 2.55 -2.01"]}, "heaped": {"shape": "three-dimensional", "raised_atoms": 1, "distances_between_neighbours_ang": [2.32, 2.33, 2.34, 2.36, 2.55], "each_atom's_nearest_in_the_slab_ang": ["O 2.02, O 2.04", "O 3.76", "O 1.97", "O 1.92"], "heights_over_the_clean_slab's_highest_atom_but_H_ang": [0.76, 2.34, 0.81, 0.96], "largest_move_of_a_slab_atom_but_H_ang": 0.23, "bader_charge_e": 1.45, "atoms'_Hirshfeld_moments_muB": [0.0, 0.0, 0.0, 0.0], "moment_of_the_cell_muB": -1.5, "work_function_eV": 3.9, "binding_within_the_cluster_lifted_off_and_frozen_eV": 6.24, "binding_of_that_frozen_cluster_to_the_slab_eV": 4.37, "distance_to_its_periodic_image_ang": 7.7, "atoms_from_its_middle_ang": ["Cu 0.32 1.21 -0.46", "Cu -0.07 -0.45 1.13", "Cu 1.59 -1.00 -0.41", "Cu -1.83 0.24 -0.26"], "nearest_slab_atoms_ang": ["O -3.47 0.71 -1.15", "O 2.53 -2.57 -1.15", "O 1.17 1.75 -2.20", "O -1.14 2.43 -1.19", "O -1.24 0.01 -2.42", "O 2.60 -0.22 -2.31", "O 0.23 -1.95 -2.39", "Ti 0.67 -0.12 -2.72", "Ti -2.42 1.77 -2.48", "Ti 0.01 3.48 -2.31", "Ti 3.86 -1.81 -2.32", "Ti 1.45 -3.61 -2.30", "Ti -1.69 -1.87 -2.70", "O 1.16 4.28 -1.19", "O -3.59 -1.73 -2.33"]}}, "states_in_HSE06+D3(BJ)": {"flat": {"moment_of_the_cell_muB": 0.0, "highest_filled_and_lowest_empty_level_on_the_mesh_from_the_vacuum_eV": [-4.99, -4.33]}, "heaped": {"moment_of_the_cell_muB": -1.5, "work_function_eV": 3.42}, "clean slab": {"band_edges_from_the_vacuum_on_a_2x2_mesh_through_Gamma_eV": [-8.27, -4.88]}, "D3's_part_of_heaped_less_flat_which_can_jump_with_coordination_eV": 0.17}, "lone_adatom": {"binding_against_the_free_atom_eV": {"r²SCAN+rVV10": 2.1, "PBEsol": 2.15, "rev-vdW-DF2": 1.83, "HSE06+D3(BJ)": 1.45}, "in_r²SCAN+rVV10": {"each_atom's_nearest_in_the_slab_ang": ["O 1.83, O 1.84"], "heights_over_the_clean_slab's_highest_atom_but_H_ang": [1.09], "largest_move_of_a_slab_atom_but_H_ang": 0.32, "bader_charge_e": 0.78, "atoms'_Hirshfeld_moments_muB": [0.0], "moment_of_the_cell_muB": 0.5, "work_function_eV": 4.33}}, "free_atom's_unpaired_electrons": {"r²SCAN+rVV10": 1.0, "PBEsol": 1.0, "rev-vdW-DF2": 1.0, "HSE06+D3(BJ)": 1.0}, "bulk_metal_cohesive_energy_eV": {"r²SCAN+rVV10": 4.14, "PBEsol": 4.08, "rev-vdW-DF2": 3.6}, "clean_slab_in_r²SCAN+rVV10": {"band_edges_from_the_vacuum_on_a_2x2_mesh_through_Gamma_eV": [-7.53, -5.3]}, "other_runs": "Those of the lone adatom, the clean slab and the other references are in this pair's record of two atoms, and each smaller cluster's in its own.", "notes_on_the_results": {"doubts": ["The program questioned the state or energy of the lone adatom in HSE06+D3(BJ) (excitonic_instability), the heaped cluster in rev-vdW-DF2 (unconfirmed_state) and the heaped cluster in HSE06+D3(BJ) (excitonic_instability)."]}, "run_times": ["relaxations with a learned potential, and not DFT, 5 runs (130 atoms): 2 to 19 s each on one shared H100.", "search for a cluster's structures on the learned potential PET-MAD-S v1.6.0 (130 atoms): 744 s on 8 vCPUs (Intel Xeon).", "search for a cluster's structures on the learned potential PET-OMat-S v1.0.0 (130 atoms): 489 s on 8 vCPUs (Intel Xeon).", "r²SCAN+rVV10 points of a first look at a cluster, in the DFT code, 10 runs (130 atoms): 124 to 316 s each on 8 vCPUs (AMD EPYC, Intel Xeon).", "r²SCAN+rVV10 points of a first look at a cluster (first steps chosen on PET-MAD-S v1.6.0, corrected to them), in the DFT code, 3 runs (130 atoms): 160 to 359 s each on 8 vCPUs (AMD EPYC, Intel Xeon).", "r²SCAN+rVV10 points of a first look at a cluster (first steps chosen on PET-OMat-S v1.0.0, corrected to them), in the DFT code, 3 runs (130 atoms): 163 to 663 s each on 8 vCPUs (AMD EPYC, Intel Xeon).", "r²SCAN+rVV10 points that relax a cluster, in the DFT code, 4 runs (130 atoms): 172 to 777 s each on 8 vCPUs (AMD EPYC, Intel Xeon).", "r²SCAN+rVV10 points that relax a cluster (first steps chosen on PET-MAD-S v1.6.0, corrected to them), in the DFT code, 2 runs (130 atoms): 204 to 337 s each on 8 vCPUs (AMD EPYC, Intel Xeon).", "r²SCAN+rVV10 points that relax a cluster (first steps chosen on PET-OMat-S v1.0.0, corrected to them), in the DFT code, 2 runs (130 atoms): 162 to 387 s each on 8 vCPUs (AMD EPYC, Intel Xeon).", "r²SCAN+rVV10 points that relax a cluster, with the search for lower states, in the DFT code, 3 runs (130 atoms): 617 to 1,324 s each on 16 vCPUs (AMD EPYC).", "r²SCAN+rVV10 points that relax a cluster, with the search for lower states (first steps chosen on PET-OMat-S v1.0.0, corrected to them), in the DFT code (130 atoms): 1,764 s on 16 vCPUs (Intel Xeon).", "PBEsol points that relax a cluster, with the search for lower states, in the DFT code (130 atoms): 295 s on 16 vCPUs (AMD EPYC).", "rev-vdW-DF2 points that relax a cluster, with the search for lower states, in the DFT code (130 atoms): 346 s on 16 vCPUs (AMD EPYC).", "HSE06+D3(BJ) single point of a cluster on its slab, with the search for lower states, in the DFT code, 2 runs (130 atoms): 86 to 98 s each on one H200.", "r²SCAN+rVV10 single points of a cluster lifted off its slab, with the search for lower states, in the DFT code, 2 runs (4 atoms): 67 to 483 s each on 8 vCPUs (AMD EPYC, Intel Xeon).", "PBEsol points that relax a cluster, with the search for lower states (first steps chosen on PET-OMat-S v1.0.0, corrected to them), in the DFT code (130 atoms): 1,103 s on 16 vCPUs (Intel Xeon).", "rev-vdW-DF2 points that relax a cluster, with the search for lower states (first steps chosen on PET-OMat-S v1.0.0, corrected to them), in the DFT code (130 atoms): 1,654 s on 16 vCPUs (AMD EPYC)."]}